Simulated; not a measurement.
{"formula": "Nb4BBi2", "space_group": "I4/m", "property": "plasma frequency and Fermi velocity", "method": {"name": "r²SCAN", "program": "The DFT code and BoltzTraP2 26.3.1", "known_error": "In our tests on 28 metals, its plasma frequencies missed the measured ones by 13% in the median and were mostly too high, most of all in the magnets Fe and FeSn, at 1.7 and 2.6 times the measured."}, "notes": ["BoltzTraP2 interpolated the bands from 860 irreducible k-points. The sums over the Fermi surface are at 300 K, without spin–orbit coupling. The plasma frequency is Drude's, unscreened. All electrons are taken to have one mean free path λ, which isn't calculated. Correlations that make electrons heavier are left out."], "structure": {"cell": {"a": 10.593, "c": 4.777}, "sites": [["Nb", "8h", 0.0772, 0.1827, 0], ["Nb", "8h", 0.3136, 0.4211, 0], ["B", "4e", 0, 0, 0.2749], ["Bi", "8h", 0.1385, 0.6378, 0]], "relaxed_in": "r²SCAN", "starting_structure": "a guess, made by putting other elements into another crystal's structure, and relaxing or resizing it with learned potentials"}, "values": {"plasma_frequency_eV": 2.7, "rms_fermi_velocity_1e5_m_per_s": 4.16, "resistivity_times_mean_free_path_1e-16_ohm_m2": 29.0, "lowest_plasma_frequency_eV": 2.51, "highest_plasma_frequency_eV": 3.05, "resistivity_times_mean_free_path_along_best_axis_1e-16_ohm_m2": 23.7, "resistivity_times_mean_free_path_along_worst_axis_1e-16_ohm_m2": 32.7}, "ground_state": {"method": "r²SCAN", "program": "dft", "energy_above_hull_meV_per_atom": 10, "magnetic_order": "none"}, "notes_on_the_results": {"notes": ["The plasma frequency is 2.51 eV in the ab plane and 3.05 along c, with a root mean square of 2.70. On their own k-mesh, these sums have 0.31 states per eV and atom at the Fermi level.", "The resistivity times λ is 32.7 × 10⁻¹⁶ Ω m² in the ab plane and 23.7 along c, with a harmonic mean of 29.0."]}, "run_times": {"this_property": ["r²SCAN single point with band energies, 7 runs (14 atoms, 160 k-points): from 8 s (bands at 50 k-points) to 38 s (bands at 860 k-points) on 16 vCPUs (AMD EPYC), summing to 2.9 min.", "BoltzTraP2, band interpolation and Boltzmann transport, 4 runs (14 atoms, 7 bands): from 2 s (50 irreducible k-points) to 5 s (860 irreducible k-points) on 4 vCPUs (AMD EPYC), summing to 13 s.", "Together these used 47 vCPU-minutes."]}}